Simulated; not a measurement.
{"series": "Thermal ALD on Ru(10-15) from Ru(dmbd)(CO)3", "what_changes": "the co-reactant", "about": "These values are gathered from the members' own records, and the series may have further members that aren't given here. A pair of members is compared in the methods that have both. The methods disagree on it if two put it in opposite orders, each by more than any stated margin, and it's otherwise too close to tell if one is within that margin. Signs are counted likewise. A percentage is null where the mean size is within the margin. Agreement between methods doesn't show that they're right.", "quantities": [{"quantity": "the lowest temperature at which the film grows, limited or not, in K", "methods_and_checks": ["Our own mean-field simulations of thermal ALD on one face of the film, every 25 °C from 50 to 650 °C, with rate constants from plane-wave DFT: rev-vdW-DF2's structures and vibrations, and each functional's single points. Doses are 10 Pa of the precursor for 2 s and 100 Pa of each co-reactant for 10 s. optB88-vdW is close kin to rev-vdW-DF2, and RPBE has no dispersion, which can give a molecule a false barrier to landing. The model has only the film's own surface and buries free carbon only where a quantity says so, so it can miss the decomposition that ends a real window. It assumes that by-products never return, so that an uphill cycle can run, that a dose of Si or B limits itself, and that just one layer of a compound film can react in a cycle, and mixes freely. It also assumes that H and a co-reactant's own species don't crowd the precursor's, though in DFT's layers they do. Many windows rest on that, so a note gives rev-vdW-DF2's value with shared crowding where it differs. Each cycle has its own list of steps, whose choice can change a carbon-bearing precursor's growth hundreds of times, and decide whether there is any. A full layer can jam, since a step's products need their whole size in it, which can give a false lack of growth. Growth can be very sensitive to those sizes: making one residue 7% smaller cut one cycle's a hundredfold, and giving fragments that differ only in H their own sizes, in place of one, moved some onsets by over 200 K, in several functionals alike. Growth counts as the film's where it's near its composition, the precursor doesn't go on depositing with its residues, and no one foreign solid stays favoured, with over one atom a nm² of its foreign elements on the face, through all the doses (in unlimited growth, the precursor's) of the last cycle, or of most of the last ones where they swing. One usually is after some dose, so a real film may be impure. Growth doesn't count as self-limited where a longer dose of the precursor, or of a co-reactant with Al or Zn, was found to raise the deposit steeply, to several layers. All four functionals put every checked deposition from a halide, a carbonyl or RuO4 too far uphill, by about half of its enthalpy's mean size, so a lack of growth, or etching, may be false even where they agree. This model missed our pass mark against published processes (70% of each outcome right, and temperatures within 50 K, better than guessing their median and 75% in order). So did an earlier version, whose cases guided its changes. It ran at its own doses, on flat faces, and is fitted to no case, but wasn't built blind to any. Growth counted, self-limited or not, at any temperature that the paper tried, unless one foreign solid stayed favoured. The figures are rev-vdW-DF2's. Its new cases are too few for a pass. Of 6 processes that grew the metal, it grew it in 3, but all of those are just old cases with one more dose. In 6 that grew an oxide or a nitride, it grew no metal, but nothing else either. For 7 precursors, its temperatures of decomposition were a mean 219 K from the published ones (42% of the absolute temperature; +162 K with its sign), or 120 K (23%; +40 K) if their carbon can become graphite, against 85 K for guessing their median. Many of the published ones are only upper bounds, and one is disputed. On the old cases, which are no test of the changes, it grew the metal in 19 of the 24 that did (RPBE in 4, and rev-vdW-DF2 in 2 if every adsorbate crowds every other), and wrongly in 3 of the 11 that didn't. It was off by 78 K (16%; +58 K) in 18 lowest reported temperatures of growth, against 47 K for guessing, and by 267 K (50%; +255 K) in 8 of decomposition, or 126 K (24%; +37 K) with graphite, against 86 K. Temperatures outside 50 to 650 °C count as those ends, and without graphite 9 of the 15 precursors didn't decompose below 650 °C. Most of the processes that grew the metal burn the ligands of Ru, Rh or Ir, and none confirms the model's growth from a chloride, or of a silicide or an aluminide. The model also missed our pass mark on published processes for Co, Cu, Ni, Pt, W and four nitrides, with no silicide or aluminide among them. They were listed beforehand, but the model was then changed after runs on closely related cycles, and a few weren't calculated. In rev-vdW-DF2 it grew the metal in 13 of 15 that did (7 if every adsorbate crowds every other, and 4 in RPBE), though two of those were only a Cu precursor's own decomposition. The count stayed at 13 until more of nitrogen's steps were added, which made it 14, but that came after these results had been seen, so the gain is no test. It grew the metal in just 2 of 12 more that had been set aside as poorer tests. It grew a conducting nitride in 2 of 10 that did, and only from 450 °C. Of 28 that gave an oxide, another nitride or nothing, it wrongly grew the conductor in 11 (4 with that crowding), and nothing in 14. With O₂ or O₃ as the only co-reactant, all 12 processes of Co, Cu, Ni and W really gave oxides, but it gave the metal in 7. It was off by a mean 122 K (23% of the absolute temperature; +89 K with its sign) in 11 lowest reported temperatures of growth, most of all on the nitrides, against 79 K for guessing their median. In 11 temperatures of decomposition, many only bounds and none on Cu or Ni, it was off by 264 K (51%; +264 K), or 135 K (26%; +84 K) with graphite, against 66 K. Those figures count as 650 °C the 2 that didn't grow below that, and the 7 that didn't decompose (1 with graphite)."], "members": [{"member": "CH3OH", "note": "None up to 923 K in rev-vdW-DF2, r²SCAN+rVV10, optB88-vdW and RPBE. In the model all sites are alike, and each fragment and top has the best place that was found, so on this face every site can act as the step's edge, and the terraces have no paths of their own. As the precursor lands, a ligand already lets go of much of its hold on the metal, so its binding includes that, and its first barriers aren't those of the whole molecule. Whether a search finds such a form is partly chance, and can make similar precursors' binding differ by over 2 eV. The precursor's carbon has no sink in the model's main runs, so any that stays shuts the face, and limits the growth by assumption. A lack of deposition by the precursor alone, or a window's upper end, is therefore no sign that it's stable. In the other limit, if its carbon can also become graphite with no barrier, which may be too easy, the precursor alone first goes on depositing at 200 °C in rev-vdW-DF2. Only bare C atoms and chains become graphite, so any other fragments can jam the face, and delay that by over 100 K."}, {"member": "H2", "note": "None up to 923 K in rev-vdW-DF2, optB88-vdW and RPBE. The cycles already deposit from 498 K in rev-vdW-DF2 (solid C), 498 K in optB88-vdW (solid C) and 473 K in RPBE (solid C), and only the favouring of that solid keeps this from counting. How much of it would form wasn't calculated. In the model all sites are alike, and each fragment and top has the best place that was found, so on this face every site can act as the step's edge, and the terraces have no paths of their own. As the precursor lands, a ligand already lets go of much of its hold on the metal, so its binding includes that, and its first barriers aren't those of the whole molecule. Whether a search finds such a form is partly chance, and can make similar precursors' binding differ by over 2 eV. The precursor's carbon has no sink in the model's main runs, so any that stays shuts the face, and limits the growth by assumption. A lack of deposition by the precursor alone, or a window's upper end, is therefore no sign that it's stable. In the other limit, if its carbon can also become graphite with no barrier, which may be too easy, the precursor alone first goes on depositing at 200 °C in rev-vdW-DF2. Only bare C atoms and chains become graphite, so any other fragments can jam the face, and delay that by over 100 K. ", "r²SCAN+rVV10": 348.0}, {"member": "H2O", "note": "With shared crowding, 648 K. At 300 °C rev-vdW-DF2 favours solid C after Ru(dmbd)(CO)3, by 0.77 eV an atom; and RuO2 after H2O, by 0.13 eV an atom. The model keeps such atoms on top, for another dose to remove, so a real film may be less pure, or that solid. In the model all sites are alike, and each fragment and top has the best place that was found, so on this face every site can act as the step's edge, and the terraces have no paths of their own. As the precursor lands, a ligand already lets go of much of its hold on the metal, so its binding includes that, and its first barriers aren't those of the whole molecule. Whether a search finds such a form is partly chance, and can make similar precursors' binding differ by over 2 eV. The precursor's carbon has no sink in the model's main runs, so any that stays shuts the face, and limits the growth by assumption. A lack of deposition by the precursor alone, or a window's upper end, is therefore no sign that it's stable. In the other limit, if its carbon can also become graphite with no barrier, which may be too easy, the precursor alone first goes on depositing at 200 °C in rev-vdW-DF2. Only bare C atoms and chains become graphite, so any other fragments can jam the face, and delay that by over 100 K.", "rev-vdW-DF2": 473.0, "r²SCAN+rVV10": 498.0, "optB88-vdW": 473.0, "RPBE": 573.0}, {"member": "HCOOH", "note": "With shared crowding, 748 K. At 300 °C, in most or all of the last cycles, rev-vdW-DF2 favours solid C after Ru(dmbd)(CO)3, by 0.21 eV an atom. The model keeps such atoms on top, for another dose to remove, so a real film may be less pure, or that solid. In the model all sites are alike, and each fragment and top has the best place that was found, so on this face every site can act as the step's edge, and the terraces have no paths of their own. As the precursor lands, a ligand already lets go of much of its hold on the metal, so its binding includes that, and its first barriers aren't those of the whole molecule. Whether a search finds such a form is partly chance, and can make similar precursors' binding differ by over 2 eV. The precursor's carbon has no sink in the model's main runs, so any that stays shuts the face, and limits the growth by assumption. A lack of deposition by the precursor alone, or a window's upper end, is therefore no sign that it's stable. In the other limit, if its carbon can also become graphite with no barrier, which may be too easy, the precursor alone first goes on depositing at 200 °C in rev-vdW-DF2. Only bare C atoms and chains become graphite, so any other fragments can jam the face, and delay that by over 100 K. At 300 to 375 °C in rev-vdW-DF2 the cycles don't settle, but swing, and their mean is given. Such swings need the model's uniform layer, and may not be real.", "rev-vdW-DF2": 498.0, "r²SCAN+rVV10": 548.0, "optB88-vdW": 473.0, "RPBE": 648.0}, {"member": "N2H4", "note": "With shared crowding, 773 K. The cycles already deposit from 673 K in rev-vdW-DF2 (solid C), 648 K in r²SCAN+rVV10 (solid C) and 323 K in optB88-vdW (solid C), and only the favouring of that solid keeps this from counting. How much of it would form wasn't calculated. In the model all sites are alike, and each fragment and top has the best place that was found, so on this face every site can act as the step's edge, and the terraces have no paths of their own. As the precursor lands, a ligand already lets go of much of its hold on the metal, so its binding includes that, and its first barriers aren't those of the whole molecule. Whether a search finds such a form is partly chance, and can make similar precursors' binding differ by over 2 eV. The precursor's carbon has no sink in the model's main runs, so any that stays shuts the face, and limits the growth by assumption. A lack of deposition by the precursor alone, or a window's upper end, is therefore no sign that it's stable. In the other limit, if its carbon can also become graphite with no barrier, which may be too easy, the precursor alone first goes on depositing at 200 °C in rev-vdW-DF2. Only bare C atoms and chains become graphite, so any other fragments can jam the face, and delay that by over 100 K. ", "rev-vdW-DF2": 698.0, "r²SCAN+rVV10": 723.0, "optB88-vdW": 698.0, "RPBE": 673.0}, {"member": "NH3", "note": "With shared crowding, 898 K. The cycles already deposit from 723 K in rev-vdW-DF2 (solid C), 773 K in r²SCAN+rVV10 (solid C) and 698 K in optB88-vdW (solid C), and only the favouring of that solid keeps this from counting. How much of it would form wasn't calculated. In the model all sites are alike, and each fragment and top has the best place that was found, so on this face every site can act as the step's edge, and the terraces have no paths of their own. As the precursor lands, a ligand already lets go of much of its hold on the metal, so its binding includes that, and its first barriers aren't those of the whole molecule. Whether a search finds such a form is partly chance, and can make similar precursors' binding differ by over 2 eV. The precursor's carbon has no sink in the model's main runs, so any that stays shuts the face, and limits the growth by assumption. A lack of deposition by the precursor alone, or a window's upper end, is therefore no sign that it's stable. In the other limit, if its carbon can also become graphite with no barrier, which may be too easy, the precursor alone first goes on depositing at 200 °C in rev-vdW-DF2. Only bare C atoms and chains become graphite, so any other fragments can jam the face, and delay that by over 100 K.", "rev-vdW-DF2": 773.0, "r²SCAN+rVV10": 798.0, "optB88-vdW": 748.0, "RPBE": 673.0}, {"member": "O2", "note": "With shared crowding, none. The cycles already deposit from 473 K in r²SCAN+rVV10 (solid RuO2), and only the favouring of that solid keeps this from counting. How much of it would form wasn't calculated. At 300 °C rev-vdW-DF2 favours solid C after Ru(dmbd)(CO)3, by 0.77 eV an atom; and RuO2 after O2, by 0.68 eV an atom. The model keeps such atoms on top, for another dose to remove, so a real film may be less pure, or that solid. In the model all sites are alike, and each fragment and top has the best place that was found, so on this face every site can act as the step's edge, and the terraces have no paths of their own. As the precursor lands, a ligand already lets go of much of its hold on the metal, so its binding includes that, and its first barriers aren't those of the whole molecule. Whether a search finds such a form is partly chance, and can make similar precursors' binding differ by over 2 eV. The precursor's carbon has no sink in the model's main runs, so any that stays shuts the face, and limits the growth by assumption. A lack of deposition by the precursor alone, or a window's upper end, is therefore no sign that it's stable. In the other limit, if its carbon can also become graphite with no barrier, which may be too easy, the precursor alone first goes on depositing at 200 °C in rev-vdW-DF2. Only bare C atoms and chains become graphite, so any other fragments can jam the face, and delay that by over 100 K. RuO2 or RuO3 leaves as fast as its vapour pressure in the model allows at 550 to 650 °C in rev-vdW-DF2; 600 to 650 °C in r²SCAN+rVV10; 525 to 650 °C in optB88-vdW; 400 to 575 °C in RPBE. That rate is an upper bound, and the pressure can be several powers of ten off, so any etching, onset or end of growth there is unsure. Growth counts as self-limited at 275 °C in RPBE, though it's unlimited at a lower temperature. Only thresholds tell the two apart, so it may still rise in step with the dose. At 175 °C in rev-vdW-DF2; 200 °C in r²SCAN+rVV10; 175 °C in optB88-vdW the cycles don't settle, but swing, and their mean is given. Such swings need the model's uniform layer, and may not be real. Up to 400 °C the film is etched as RuO4 in only some functionals (300 to 400 °C in RPBE), so that may be their error. Near or below the simulated amounts of O*, DFT's layers rebuild the face or react, so their saturation is unsure, and a real face may go on reacting.", "rev-vdW-DF2": 373.0, "r²SCAN+rVV10": 498.0, "optB88-vdW": 398.0, "RPBE": 398.0}, {"member": "O2 and then H2", "note": "Perhaps lower in RPBE. With shared crowding, 523 K. At 275 °C rev-vdW-DF2 favours solid C after Ru(dmbd)(CO)3, by 0.85 eV an atom; and RuO2 after O2, by 0.70 eV an atom. The model keeps such atoms on top, for another dose to remove, so a real film may be less pure, or that solid. In the model all sites are alike, and each fragment and top has the best place that was found, so on this face every site can act as the step's edge, and the terraces have no paths of their own. As the precursor lands, a ligand already lets go of much of its hold on the metal, so its binding includes that, and its first barriers aren't those of the whole molecule. Whether a search finds such a form is partly chance, and can make similar precursors' binding differ by over 2 eV. The precursor's carbon has no sink in the model's main runs, so any that stays shuts the face, and limits the growth by assumption. A lack of deposition by the precursor alone, or a window's upper end, is therefore no sign that it's stable. In the other limit, if its carbon can also become graphite with no barrier, which may be too easy, the precursor alone first goes on depositing at 200 °C in rev-vdW-DF2. Only bare C atoms and chains become graphite, so any other fragments can jam the face, and delay that by over 100 K. RuO2 or RuO3 leaves as fast as its vapour pressure in the model allows at 550 to 650 °C in rev-vdW-DF2; 600 to 650 °C in r²SCAN+rVV10; 525 to 650 °C in optB88-vdW; 400 to 575 °C in RPBE. That rate is an upper bound, and the pressure can be several powers of ten off, so any etching, onset or end of growth there is unsure. At 150 °C in rev-vdW-DF2; 175 °C in optB88-vdW the cycles don't settle, but swing, and their mean is given. Such swings need the model's uniform layer, and may not be real. Up to 400 °C the film is etched as RuO4 in only some functionals (275 to 400 °C in RPBE), so that may be their error.", "rev-vdW-DF2": 373.0, "r²SCAN+rVV10": 398.0, "optB88-vdW": 398.0, "RPBE": 323.0}, {"member": "O3", "note": "With shared crowding, none. The cycles already deposit from 473 K in r²SCAN+rVV10 (solid RuO2), and only the favouring of that solid keeps this from counting. How much of it would form wasn't calculated. At 300 °C rev-vdW-DF2 favours solid C after Ru(dmbd)(CO)3, by 0.77 eV an atom; and RuO2 after O3, by 0.68 eV an atom. The model keeps such atoms on top, for another dose to remove, so a real film may be less pure, or that solid. In the model all sites are alike, and each fragment and top has the best place that was found, so on this face every site can act as the step's edge, and the terraces have no paths of their own. As the precursor lands, a ligand already lets go of much of its hold on the metal, so its binding includes that, and its first barriers aren't those of the whole molecule. Whether a search finds such a form is partly chance, and can make similar precursors' binding differ by over 2 eV. The precursor's carbon has no sink in the model's main runs, so any that stays shuts the face, and limits the growth by assumption. A lack of deposition by the precursor alone, or a window's upper end, is therefore no sign that it's stable. In the other limit, if its carbon can also become graphite with no barrier, which may be too easy, the precursor alone first goes on depositing at 200 °C in rev-vdW-DF2. Only bare C atoms and chains become graphite, so any other fragments can jam the face, and delay that by over 100 K. RuO2 or RuO3 leaves as fast as its vapour pressure in the model allows at 550 to 650 °C in rev-vdW-DF2; 600 to 650 °C in r²SCAN+rVV10; 525 to 650 °C in optB88-vdW; 400 to 600 °C in RPBE. That rate is an upper bound, and the pressure can be several powers of ten off, so any etching, onset or end of growth there is unsure. Growth counts as self-limited at 275 °C in RPBE, though it's unlimited at a lower temperature. Only thresholds tell the two apart, so it may still rise in step with the dose. At 175 °C in rev-vdW-DF2; 200 °C in r²SCAN+rVV10; 175 °C in optB88-vdW the cycles don't settle, but swing, and their mean is given. Such swings need the model's uniform layer, and may not be real. Up to 400 °C the film is etched as RuO4 in only some functionals (300 to 400 °C in RPBE), so that may be their error. Near or below the simulated amounts of O*, DFT's layers rebuild the face or react, so their saturation is unsure, and a real face may go on reacting.", "rev-vdW-DF2": 373.0, "r²SCAN+rVV10": 498.0, "optB88-vdW": 398.0, "RPBE": 398.0}, {"member": "O3 and then H2", "note": "Perhaps lower in RPBE. With shared crowding, 523 K. At 275 °C rev-vdW-DF2 favours solid C after Ru(dmbd)(CO)3, by 0.85 eV an atom; and RuO2 after O3, by 0.70 eV an atom. The model keeps such atoms on top, for another dose to remove, so a real film may be less pure, or that solid. In the model all sites are alike, and each fragment and top has the best place that was found, so on this face every site can act as the step's edge, and the terraces have no paths of their own. As the precursor lands, a ligand already lets go of much of its hold on the metal, so its binding includes that, and its first barriers aren't those of the whole molecule. Whether a search finds such a form is partly chance, and can make similar precursors' binding differ by over 2 eV. The precursor's carbon has no sink in the model's main runs, so any that stays shuts the face, and limits the growth by assumption. A lack of deposition by the precursor alone, or a window's upper end, is therefore no sign that it's stable. In the other limit, if its carbon can also become graphite with no barrier, which may be too easy, the precursor alone first goes on depositing at 200 °C in rev-vdW-DF2. Only bare C atoms and chains become graphite, so any other fragments can jam the face, and delay that by over 100 K. RuO2 or RuO3 leaves as fast as its vapour pressure in the model allows at 550 to 650 °C in rev-vdW-DF2; 600 to 650 °C in r²SCAN+rVV10; 525 to 650 °C in optB88-vdW; 400 to 600 °C in RPBE. That rate is an upper bound, and the pressure can be several powers of ten off, so any etching, onset or end of growth there is unsure. At 150 °C in rev-vdW-DF2; 175 °C in optB88-vdW the cycles don't settle, but swing, and their mean is given. Such swings need the model's uniform layer, and may not be real. Up to 400 °C the film is etched as RuO4 in only some functionals (275 to 400 °C in RPBE), so that may be their error.", "rev-vdW-DF2": 373.0, "r²SCAN+rVV10": 398.0, "optB88-vdW": 398.0, "RPBE": 323.0}], "agreement": {"margin": 25.0, "all methods but RPBE": {"on_each_member's_sign": {"agree": 8, "disagree": 0}, "on_each_pair's_order": {"agree": 19, "disagree": 0, "too_close_to_tell": 9}}, "all methods": {"on_each_member's_sign": {"agree": 8, "disagree": 0}, "on_each_pair's_order": {"agree": 16, "disagree": 0, "too_close_to_tell": 12}}, "rev-vdW-DF2 against r²SCAN+rVV10": {"on_each_member's_sign": {"agree": 8, "disagree": 0}, "on_each_pair's_order": {"agree": 19, "disagree": 0, "too_close_to_tell": 9}, "mean_difference": -53.1, "mean_absolute_difference_as_percent_of_the_mean_size": 9.7, "mean_absolute_difference_in_changes_between_members_as_percent_of_their_mean_size": 27.9}, "optB88-vdW against r²SCAN+rVV10": {"on_each_member's_sign": {"agree": 8, "disagree": 0}, "on_each_pair's_order": {"agree": 19, "disagree": 0, "too_close_to_tell": 9}, "mean_difference": -46.9, "mean_absolute_difference_as_percent_of_the_mean_size": 8.6, "mean_absolute_difference_in_changes_between_members_as_percent_of_their_mean_size": 30.1}, "RPBE against r²SCAN+rVV10": {"on_each_member's_sign": {"agree": 8, "disagree": 0}, "on_each_pair's_order": {"agree": 21, "disagree": 0, "too_close_to_tell": 7}, "mean_difference": -43.8, "mean_absolute_difference_as_percent_of_the_mean_size": 16.1, "mean_absolute_difference_in_changes_between_members_as_percent_of_their_mean_size": 56.8}}}, {"quantity": "the width of the film's window of self-limited growth up to 400 °C, in K (25 for each temperature in it)", "methods_and_checks": ["Our own mean-field simulations of thermal ALD on one face of the film, every 25 °C from 50 to 650 °C, with rate constants from plane-wave DFT: rev-vdW-DF2's structures and vibrations, and each functional's single points. Doses are 10 Pa of the precursor for 2 s and 100 Pa of each co-reactant for 10 s. optB88-vdW is close kin to rev-vdW-DF2, and RPBE has no dispersion, which can give a molecule a false barrier to landing. The model has only the film's own surface and buries free carbon only where a quantity says so, so it can miss the decomposition that ends a real window. It assumes that by-products never return, so that an uphill cycle can run, that a dose of Si or B limits itself, and that just one layer of a compound film can react in a cycle, and mixes freely. It also assumes that H and a co-reactant's own species don't crowd the precursor's, though in DFT's layers they do. Many windows rest on that, so a note gives rev-vdW-DF2's value with shared crowding where it differs. Each cycle has its own list of steps, whose choice can change a carbon-bearing precursor's growth hundreds of times, and decide whether there is any. A full layer can jam, since a step's products need their whole size in it, which can give a false lack of growth. Growth can be very sensitive to those sizes: making one residue 7% smaller cut one cycle's a hundredfold, and giving fragments that differ only in H their own sizes, in place of one, moved some onsets by over 200 K, in several functionals alike. Growth counts as the film's where it's near its composition, the precursor doesn't go on depositing with its residues, and no one foreign solid stays favoured, with over one atom a nm² of its foreign elements on the face, through all the doses (in unlimited growth, the precursor's) of the last cycle, or of most of the last ones where they swing. One usually is after some dose, so a real film may be impure. Growth doesn't count as self-limited where a longer dose of the precursor, or of a co-reactant with Al or Zn, was found to raise the deposit steeply, to several layers. All four functionals put every checked deposition from a halide, a carbonyl or RuO4 too far uphill, by about half of its enthalpy's mean size, so a lack of growth, or etching, may be false even where they agree. This model missed our pass mark against published processes (70% of each outcome right, and temperatures within 50 K, better than guessing their median and 75% in order). So did an earlier version, whose cases guided its changes. It ran at its own doses, on flat faces, and is fitted to no case, but wasn't built blind to any. Growth counted, self-limited or not, at any temperature that the paper tried, unless one foreign solid stayed favoured. The figures are rev-vdW-DF2's. Its new cases are too few for a pass. Of 6 processes that grew the metal, it grew it in 3, but all of those are just old cases with one more dose. In 6 that grew an oxide or a nitride, it grew no metal, but nothing else either. For 7 precursors, its temperatures of decomposition were a mean 219 K from the published ones (42% of the absolute temperature; +162 K with its sign), or 120 K (23%; +40 K) if their carbon can become graphite, against 85 K for guessing their median. Many of the published ones are only upper bounds, and one is disputed. On the old cases, which are no test of the changes, it grew the metal in 19 of the 24 that did (RPBE in 4, and rev-vdW-DF2 in 2 if every adsorbate crowds every other), and wrongly in 3 of the 11 that didn't. It was off by 78 K (16%; +58 K) in 18 lowest reported temperatures of growth, against 47 K for guessing, and by 267 K (50%; +255 K) in 8 of decomposition, or 126 K (24%; +37 K) with graphite, against 86 K. Temperatures outside 50 to 650 °C count as those ends, and without graphite 9 of the 15 precursors didn't decompose below 650 °C. Most of the processes that grew the metal burn the ligands of Ru, Rh or Ir, and none confirms the model's growth from a chloride, or of a silicide or an aluminide. The model also missed our pass mark on published processes for Co, Cu, Ni, Pt, W and four nitrides, with no silicide or aluminide among them. They were listed beforehand, but the model was then changed after runs on closely related cycles, and a few weren't calculated. In rev-vdW-DF2 it grew the metal in 13 of 15 that did (7 if every adsorbate crowds every other, and 4 in RPBE), though two of those were only a Cu precursor's own decomposition. The count stayed at 13 until more of nitrogen's steps were added, which made it 14, but that came after these results had been seen, so the gain is no test. It grew the metal in just 2 of 12 more that had been set aside as poorer tests. It grew a conducting nitride in 2 of 10 that did, and only from 450 °C. Of 28 that gave an oxide, another nitride or nothing, it wrongly grew the conductor in 11 (4 with that crowding), and nothing in 14. With O₂ or O₃ as the only co-reactant, all 12 processes of Co, Cu, Ni and W really gave oxides, but it gave the metal in 7. It was off by a mean 122 K (23% of the absolute temperature; +89 K with its sign) in 11 lowest reported temperatures of growth, most of all on the nitrides, against 79 K for guessing their median. In 11 temperatures of decomposition, many only bounds and none on Cu or Ni, it was off by 264 K (51%; +264 K), or 135 K (26%; +84 K) with graphite, against 66 K. Those figures count as 650 °C the 2 that didn't grow below that, and the 7 that didn't decompose (1 with graphite)."], "members": [{"member": "CH3OH", "note": "In the model all sites are alike, and each fragment and top has the best place that was found, so on this face every site can act as the step's edge, and the terraces have no paths of their own. As the precursor lands, a ligand already lets go of much of its hold on the metal, so its binding includes that, and its first barriers aren't those of the whole molecule. Whether a search finds such a form is partly chance, and can make similar precursors' binding differ by over 2 eV. The precursor's carbon has no sink in the model's main runs, so any that stays shuts the face, and limits the growth by assumption. A lack of deposition by the precursor alone, or a window's upper end, is therefore no sign that it's stable. In the other limit, if its carbon can also become graphite with no barrier, which may be too easy, the precursor alone first goes on depositing at 200 °C in rev-vdW-DF2. Only bare C atoms and chains become graphite, so any other fragments can jam the face, and delay that by over 100 K.", "rev-vdW-DF2": 0.0, "r²SCAN+rVV10": 0.0, "optB88-vdW": 0.0, "RPBE": 0.0}, {"member": "H2", "note": "In the model all sites are alike, and each fragment and top has the best place that was found, so on this face every site can act as the step's edge, and the terraces have no paths of their own. As the precursor lands, a ligand already lets go of much of its hold on the metal, so its binding includes that, and its first barriers aren't those of the whole molecule. Whether a search finds such a form is partly chance, and can make similar precursors' binding differ by over 2 eV. The precursor's carbon has no sink in the model's main runs, so any that stays shuts the face, and limits the growth by assumption. A lack of deposition by the precursor alone, or a window's upper end, is therefore no sign that it's stable. In the other limit, if its carbon can also become graphite with no barrier, which may be too easy, the precursor alone first goes on depositing at 200 °C in rev-vdW-DF2. Only bare C atoms and chains become graphite, so any other fragments can jam the face, and delay that by over 100 K. ", "rev-vdW-DF2": 0.0, "r²SCAN+rVV10": 25.0, "optB88-vdW": 0.0, "RPBE": 0.0}, {"member": "H2O", "note": "With shared crowding, 25 K. The precursor's own deposition leaves 0 K of rev-vdW-DF2's window if its carbon can also become graphite with no barrier. At 300 °C rev-vdW-DF2 favours solid C after Ru(dmbd)(CO)3, by 0.77 eV an atom; and RuO2 after H2O, by 0.13 eV an atom. The model keeps such atoms on top, for another dose to remove, so a real film may be less pure, or that solid. In the model all sites are alike, and each fragment and top has the best place that was found, so on this face every site can act as the step's edge, and the terraces have no paths of their own. As the precursor lands, a ligand already lets go of much of its hold on the metal, so its binding includes that, and its first barriers aren't those of the whole molecule. Whether a search finds such a form is partly chance, and can make similar precursors' binding differ by over 2 eV. The precursor's carbon has no sink in the model's main runs, so any that stays shuts the face, and limits the growth by assumption. A lack of deposition by the precursor alone, or a window's upper end, is therefore no sign that it's stable. In the other limit, if its carbon can also become graphite with no barrier, which may be too easy, the precursor alone first goes on depositing at 200 °C in rev-vdW-DF2. Only bare C atoms and chains become graphite, so any other fragments can jam the face, and delay that by over 100 K.", "rev-vdW-DF2": 225.0, "r²SCAN+rVV10": 200.0, "optB88-vdW": 225.0, "RPBE": 125.0}, {"member": "HCOOH", "note": "With shared crowding, 0 K. The precursor's own deposition leaves 0 K of rev-vdW-DF2's window if its carbon can also become graphite with no barrier. At 300 °C, in most or all of the last cycles, rev-vdW-DF2 favours solid C after Ru(dmbd)(CO)3, by 0.21 eV an atom. The model keeps such atoms on top, for another dose to remove, so a real film may be less pure, or that solid. In the model all sites are alike, and each fragment and top has the best place that was found, so on this face every site can act as the step's edge, and the terraces have no paths of their own. As the precursor lands, a ligand already lets go of much of its hold on the metal, so its binding includes that, and its first barriers aren't those of the whole molecule. Whether a search finds such a form is partly chance, and can make similar precursors' binding differ by over 2 eV. The precursor's carbon has no sink in the model's main runs, so any that stays shuts the face, and limits the growth by assumption. A lack of deposition by the precursor alone, or a window's upper end, is therefore no sign that it's stable. In the other limit, if its carbon can also become graphite with no barrier, which may be too easy, the precursor alone first goes on depositing at 200 °C in rev-vdW-DF2. Only bare C atoms and chains become graphite, so any other fragments can jam the face, and delay that by over 100 K. At 300 to 375 °C in rev-vdW-DF2 the cycles don't settle, but swing, and their mean is given. Such swings need the model's uniform layer, and may not be real.", "rev-vdW-DF2": 175.0, "r²SCAN+rVV10": 150.0, "optB88-vdW": 225.0, "RPBE": 50.0}, {"member": "N2H4", "note": "In the model all sites are alike, and each fragment and top has the best place that was found, so on this face every site can act as the step's edge, and the terraces have no paths of their own. As the precursor lands, a ligand already lets go of much of its hold on the metal, so its binding includes that, and its first barriers aren't those of the whole molecule. Whether a search finds such a form is partly chance, and can make similar precursors' binding differ by over 2 eV. The precursor's carbon has no sink in the model's main runs, so any that stays shuts the face, and limits the growth by assumption. A lack of deposition by the precursor alone, or a window's upper end, is therefore no sign that it's stable. In the other limit, if its carbon can also become graphite with no barrier, which may be too easy, the precursor alone first goes on depositing at 200 °C in rev-vdW-DF2. Only bare C atoms and chains become graphite, so any other fragments can jam the face, and delay that by over 100 K. ", "rev-vdW-DF2": 0.0, "r²SCAN+rVV10": 0.0, "optB88-vdW": 0.0, "RPBE": 25.0}, {"member": "NH3", "note": "In the model all sites are alike, and each fragment and top has the best place that was found, so on this face every site can act as the step's edge, and the terraces have no paths of their own. As the precursor lands, a ligand already lets go of much of its hold on the metal, so its binding includes that, and its first barriers aren't those of the whole molecule. Whether a search finds such a form is partly chance, and can make similar precursors' binding differ by over 2 eV. The precursor's carbon has no sink in the model's main runs, so any that stays shuts the face, and limits the growth by assumption. A lack of deposition by the precursor alone, or a window's upper end, is therefore no sign that it's stable. In the other limit, if its carbon can also become graphite with no barrier, which may be too easy, the precursor alone first goes on depositing at 200 °C in rev-vdW-DF2. Only bare C atoms and chains become graphite, so any other fragments can jam the face, and delay that by over 100 K.", "rev-vdW-DF2": 0.0, "r²SCAN+rVV10": 0.0, "optB88-vdW": 0.0, "RPBE": 25.0}, {"member": "O2", "note": "With shared crowding, 0 K. The precursor's own deposition leaves 50 K of rev-vdW-DF2's window if its carbon can also become graphite with no barrier. At 300 °C rev-vdW-DF2 favours solid C after Ru(dmbd)(CO)3, by 0.77 eV an atom; and RuO2 after O2, by 0.68 eV an atom. The model keeps such atoms on top, for another dose to remove, so a real film may be less pure, or that solid. In the model all sites are alike, and each fragment and top has the best place that was found, so on this face every site can act as the step's edge, and the terraces have no paths of their own. As the precursor lands, a ligand already lets go of much of its hold on the metal, so its binding includes that, and its first barriers aren't those of the whole molecule. Whether a search finds such a form is partly chance, and can make similar precursors' binding differ by over 2 eV. The precursor's carbon has no sink in the model's main runs, so any that stays shuts the face, and limits the growth by assumption. A lack of deposition by the precursor alone, or a window's upper end, is therefore no sign that it's stable. In the other limit, if its carbon can also become graphite with no barrier, which may be too easy, the precursor alone first goes on depositing at 200 °C in rev-vdW-DF2. Only bare C atoms and chains become graphite, so any other fragments can jam the face, and delay that by over 100 K. RuO2 or RuO3 leaves as fast as its vapour pressure in the model allows at 550 to 650 °C in rev-vdW-DF2; 600 to 650 °C in r²SCAN+rVV10; 525 to 650 °C in optB88-vdW; 400 to 575 °C in RPBE. That rate is an upper bound, and the pressure can be several powers of ten off, so any etching, onset or end of growth there is unsure. Growth counts as self-limited at 275 °C in RPBE, though it's unlimited at a lower temperature. Only thresholds tell the two apart, so it may still rise in step with the dose. At 175 °C in rev-vdW-DF2; 200 °C in r²SCAN+rVV10; 175 °C in optB88-vdW the cycles don't settle, but swing, and their mean is given. Such swings need the model's uniform layer, and may not be real. Up to 400 °C the film is etched as RuO4 in only some functionals (300 to 400 °C in RPBE), so that may be their error. Near or below the simulated amounts of O*, DFT's layers rebuild the face or react, so their saturation is unsure, and a real face may go on reacting.", "rev-vdW-DF2": 250.0, "r²SCAN+rVV10": 200.0, "optB88-vdW": 250.0, "RPBE": 25.0}, {"member": "O2 and then H2", "note": "With shared crowding, 175 K. The precursor's own deposition leaves 75 K of rev-vdW-DF2's window if its carbon can also become graphite with no barrier. At 275 °C rev-vdW-DF2 favours solid C after Ru(dmbd)(CO)3, by 0.85 eV an atom; and RuO2 after O2, by 0.70 eV an atom. The model keeps such atoms on top, for another dose to remove, so a real film may be less pure, or that solid. In the model all sites are alike, and each fragment and top has the best place that was found, so on this face every site can act as the step's edge, and the terraces have no paths of their own. As the precursor lands, a ligand already lets go of much of its hold on the metal, so its binding includes that, and its first barriers aren't those of the whole molecule. Whether a search finds such a form is partly chance, and can make similar precursors' binding differ by over 2 eV. The precursor's carbon has no sink in the model's main runs, so any that stays shuts the face, and limits the growth by assumption. A lack of deposition by the precursor alone, or a window's upper end, is therefore no sign that it's stable. In the other limit, if its carbon can also become graphite with no barrier, which may be too easy, the precursor alone first goes on depositing at 200 °C in rev-vdW-DF2. Only bare C atoms and chains become graphite, so any other fragments can jam the face, and delay that by over 100 K. RuO2 or RuO3 leaves as fast as its vapour pressure in the model allows at 550 to 650 °C in rev-vdW-DF2; 600 to 650 °C in r²SCAN+rVV10; 525 to 650 °C in optB88-vdW; 400 to 575 °C in RPBE. That rate is an upper bound, and the pressure can be several powers of ten off, so any etching, onset or end of growth there is unsure. At 150 °C in rev-vdW-DF2; 175 °C in optB88-vdW the cycles don't settle, but swing, and their mean is given. Such swings need the model's uniform layer, and may not be real. Up to 400 °C the film is etched as RuO4 in only some functionals (275 to 400 °C in RPBE), so that may be their error.", "rev-vdW-DF2": 300.0, "r²SCAN+rVV10": 300.0, "optB88-vdW": 275.0, "RPBE": 225.0}, {"member": "O3", "note": "With shared crowding, 0 K. The precursor's own deposition leaves 50 K of rev-vdW-DF2's window if its carbon can also become graphite with no barrier. At 300 °C rev-vdW-DF2 favours solid C after Ru(dmbd)(CO)3, by 0.77 eV an atom; and RuO2 after O3, by 0.68 eV an atom. The model keeps such atoms on top, for another dose to remove, so a real film may be less pure, or that solid. In the model all sites are alike, and each fragment and top has the best place that was found, so on this face every site can act as the step's edge, and the terraces have no paths of their own. As the precursor lands, a ligand already lets go of much of its hold on the metal, so its binding includes that, and its first barriers aren't those of the whole molecule. Whether a search finds such a form is partly chance, and can make similar precursors' binding differ by over 2 eV. The precursor's carbon has no sink in the model's main runs, so any that stays shuts the face, and limits the growth by assumption. A lack of deposition by the precursor alone, or a window's upper end, is therefore no sign that it's stable. In the other limit, if its carbon can also become graphite with no barrier, which may be too easy, the precursor alone first goes on depositing at 200 °C in rev-vdW-DF2. Only bare C atoms and chains become graphite, so any other fragments can jam the face, and delay that by over 100 K. RuO2 or RuO3 leaves as fast as its vapour pressure in the model allows at 550 to 650 °C in rev-vdW-DF2; 600 to 650 °C in r²SCAN+rVV10; 525 to 650 °C in optB88-vdW; 400 to 600 °C in RPBE. That rate is an upper bound, and the pressure can be several powers of ten off, so any etching, onset or end of growth there is unsure. Growth counts as self-limited at 275 °C in RPBE, though it's unlimited at a lower temperature. Only thresholds tell the two apart, so it may still rise in step with the dose. At 175 °C in rev-vdW-DF2; 200 °C in r²SCAN+rVV10; 175 °C in optB88-vdW the cycles don't settle, but swing, and their mean is given. Such swings need the model's uniform layer, and may not be real. Up to 400 °C the film is etched as RuO4 in only some functionals (300 to 400 °C in RPBE), so that may be their error. Near or below the simulated amounts of O*, DFT's layers rebuild the face or react, so their saturation is unsure, and a real face may go on reacting.", "rev-vdW-DF2": 250.0, "r²SCAN+rVV10": 200.0, "optB88-vdW": 250.0, "RPBE": 25.0}, {"member": "O3 and then H2", "note": "With shared crowding, 175 K. The precursor's own deposition leaves 75 K of rev-vdW-DF2's window if its carbon can also become graphite with no barrier. At 275 °C rev-vdW-DF2 favours solid C after Ru(dmbd)(CO)3, by 0.85 eV an atom; and RuO2 after O3, by 0.70 eV an atom. The model keeps such atoms on top, for another dose to remove, so a real film may be less pure, or that solid. In the model all sites are alike, and each fragment and top has the best place that was found, so on this face every site can act as the step's edge, and the terraces have no paths of their own. As the precursor lands, a ligand already lets go of much of its hold on the metal, so its binding includes that, and its first barriers aren't those of the whole molecule. Whether a search finds such a form is partly chance, and can make similar precursors' binding differ by over 2 eV. The precursor's carbon has no sink in the model's main runs, so any that stays shuts the face, and limits the growth by assumption. A lack of deposition by the precursor alone, or a window's upper end, is therefore no sign that it's stable. In the other limit, if its carbon can also become graphite with no barrier, which may be too easy, the precursor alone first goes on depositing at 200 °C in rev-vdW-DF2. Only bare C atoms and chains become graphite, so any other fragments can jam the face, and delay that by over 100 K. RuO2 or RuO3 leaves as fast as its vapour pressure in the model allows at 550 to 650 °C in rev-vdW-DF2; 600 to 650 °C in r²SCAN+rVV10; 525 to 650 °C in optB88-vdW; 400 to 600 °C in RPBE. That rate is an upper bound, and the pressure can be several powers of ten off, so any etching, onset or end of growth there is unsure. At 150 °C in rev-vdW-DF2; 175 °C in optB88-vdW the cycles don't settle, but swing, and their mean is given. Such swings need the model's uniform layer, and may not be real. Up to 400 °C the film is etched as RuO4 in only some functionals (275 to 400 °C in RPBE), so that may be their error.", "rev-vdW-DF2": 300.0, "r²SCAN+rVV10": 300.0, "optB88-vdW": 275.0, "RPBE": 225.0}], "agreement": {"margin": 25.0, "all methods but RPBE": {"on_each_member's_sign": {"agree": 6, "disagree": 0, "too_close_to_tell": 4}, "on_each_pair's_order": {"agree": 28, "disagree": 0, "too_close_to_tell": 17}}, "all methods": {"on_each_member's_sign": {"agree": 4, "disagree": 0, "too_close_to_tell": 6}, "on_each_pair's_order": {"agree": 18, "disagree": 0, "too_close_to_tell": 27}}, "r²SCAN+rVV10 against rev-vdW-DF2": {"on_each_member's_sign": {"agree": 6, "disagree": 0, "too_close_to_tell": 4}, "on_each_pair's_order": {"agree": 35, "disagree": 0, "too_close_to_tell": 10}, "mean_difference": -12.5, "mean_absolute_difference_as_percent_of_the_mean_size": 11.7, "mean_absolute_difference_in_changes_between_members_as_percent_of_their_mean_size": 17.9}, "optB88-vdW against rev-vdW-DF2": {"on_each_member's_sign": {"agree": 6, "disagree": 0, "too_close_to_tell": 4}, "on_each_pair's_order": {"agree": 28, "disagree": 0, "too_close_to_tell": 17}, "mean_difference": 0.0, "mean_absolute_difference_as_percent_of_the_mean_size": 6.7, "mean_absolute_difference_in_changes_between_members_as_percent_of_their_mean_size": 12.4}, "RPBE against rev-vdW-DF2": {"on_each_member's_sign": {"agree": 4, "disagree": 0, "too_close_to_tell": 6}, "on_each_pair's_order": {"agree": 23, "disagree": 0, "too_close_to_tell": 22}, "mean_difference": -77.5, "mean_absolute_difference_as_percent_of_the_mean_size": 58.3, "mean_absolute_difference_in_changes_between_members_as_percent_of_their_mean_size": 71.9}}}]}